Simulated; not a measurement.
{"material": "Pm-3m HoTl(111) on P2₁/c La₂Si₂O₇(001)", "family": "metals on semiconductors and insulators", "design": {"substrate": "La2Si2O7", "film": "HoTl", "fit": 1}, "method": "One abrupt interface between two stoichiometric slabs in vacuum, at 0 K, with the film strained to the substrate. Indices are on the axes of each space group's standard setting. Each crystal was relaxed beforehand in r²SCAN+rVV10 in VASP. The learned potential PET-MAD ranked its faces and endings, and with D3 chose the arrangement, and but for magnetic metals and some other magnets set the film's thinning and inner displacements and each slab's far face, which DFT holds as they are. r²SCAN+rVV10 in our DFT code (PAW, 480 eV, dipole correction) relaxed up to 6 Å on each side of the interface, and the same atoms of each slab alone, for up to three pairs of endings. The values are those of the pair with the highest work of separation less the cost of its two cuts, which is the potential's less what the bare slabs gain in DFT. Band edges are those of the unstrained bulk crystals in HSE06, plus any spin–orbit shift from r²SCAN in VASP, lined up by the atoms' potentials in each slab's middle, and followed to the interface along any field there.", "check_against_measurements": {"summary": "The barriers were compared with published measurements on 249 pairs, whatever face was measured and with a pair's two barriers related by its measured gap, and were 0.45 eV off for electrons and 0.53 for holes (root mean square), with the largest misses on wide gaps. Their differences between two substrates under one metal beat predicting none, though for electrons only narrowly without the gaps of over 5 eV, but those between two metals on one substrate didn't: they were 0.44 eV off against 0.38, though 70% of those measured at 0.2 eV or more had the right sign. The works were compared with those of 62 pairs, mostly from liquid drops on ceramics or glass and then raised by 28% (the median by which the solid metals' calculated surface energies exceed their liquids' measured surface tensions), and were 0.76 J/m² too high on average, most of all on nitrides, SiC and diamond, and their differences were worse than predicting none (1.04 against 0.54 J/m²). The dipole is unchecked. Where two metals' barriers were calculated to differ by 0.65 eV or more, the measured difference was typically a third of that, so a ranking of metals is the calculation's, and may not hold in real contacts. The 25 electron barriers that were calculated at 0.6 eV or less, with 1.5 eV or more for holes, were 0.5 eV too low on average. About a fifth of the library was added after this comparison: most of its magnets, ordered alloys and semimetals, every crystal of over 24 atoms, and those with Pr, Nd or a noble gas. Eleven electron barriers with those metals, seven of them Cr's, were then 0.77 eV off, or 0.43 without Cr on BN, which was 2.2 eV too low. Three more were stopped unfinished.", "properties": {"electron barrier": {"bar": "missed, with an error in a change of substrate of 0.63 eV, against a bar of 0.40 and 1.31 for predicting no change", "least_change_taken_as_resolved": "0.65 eV"}, "hole barrier": {"bar": "missed, with an error in a change of substrate of 0.80 eV, against a bar of 0.40 and 1.71 for predicting no change", "least_change_taken_as_resolved": "0.8 eV"}}, "failed": {"a barrier's change between two metals on one substrate": "an error of 0.44 eV, against a bar of 0.40 and 0.38 for predicting no change", "work of separation": "an error in a change of 1.04 J/m², against a bar of 0.45 and 0.54 for predicting no change"}}, "known_limit": "Against measurements of liquid metals on crystals with a gap, this method's works of separation did worse than predicting no change. They are those of ideal, clean faces, and can be many times the measured ones, above all on diamond, SiC and nitrides. Where our DFT code holds a lanthanide's 4f shell in the core, it uses pslibrary's PAW files with an added f projector. That projector was set by agreement with VASP, so a repeat in VASP isn't wholly independent.", "warnings": ["The 4f electrons of Ho are held in the core, as for a trivalent atom, by pslibrary's PAW files with an added f projector that was set by agreement with VASP.", "Only those faces of La₂Si₂O₇ that have small cells were tried, so it may have one of lower energy.", "Nothing tests how far the two crystals would react in time, or whether this interface could be grown. Other faces, endings or oxygen contents can give very different values."], "caution": "Some of these results are doubtful; see the notes after them.", "substrate": {"formula": "La2Si2O7", "space_group": "P2_1/c", "lattice_lengths_A": [5.424, 8.746, 14.177], "face": "(001)", "cells_in_the_ending": 1, "outer_planes_before_relaxing": "LaO₂, SiO at 0.9 Å, LaO₂ at 2.1 Å, O₂ at 2.4 Å", "on_the_relaxed_bare_face": "each element's outermost atom lies at a depth of 0.0 Å for O, 1.0 Å for La and 1.1 Å for Si", "hse06_gap_eV": 6.95, "r2scan_rvv10_gap_without_spin_orbit_coupling_eV": 5.57, "spin_orbit_coupling_included": true, "bare_ionisation_energy_eV": 7.47, "bare_electron_affinity_eV": 0.52}, "film": {"formula": "HoTl", "space_group": "Pm-3m", "lattice_lengths_A": [3.731, 3.731, 3.731], "face": "(111)", "cells_in_the_ending": 1, "outer_planes_before_relaxing": "Ho, Tl at 1.1 Å, Ho at 2.2 Å", "on_the_relaxed_bare_face": "each element's outermost atom lies at a depth of 0.0 Å for Ho and 0.5 Å for Tl", "note": "The lattice lengths are the unstrained crystal's, and the bare levels the strained film's.", "bare_work_function_eV": 2.88}, "fit": "2 cells of HoTl(111) on 1 of La₂Si₂O₇(001), with [10-1] along [100], in 47.4 Å² and 90 atoms; the film is strained by +2.8% and −4.3% in the plane and +1.0% along its normal", "values": {"electron_barrier_eV": 1.17, "hole_barrier_eV": 5.78, "work_of_separation_J_per_m2": 2.01, "shortest_distance_across_A": 2.27, "interface_dipole_eV": 1.19}, "standard_errors": {"electron_barrier_eV": 0.08, "hole_barrier_eV": 0.08, "interface_dipole_eV": 0.08}, "definitions": {"electron_barrier_eV": "The substrate's conduction edge less the Fermi level.", "hole_barrier_eV": "The Fermi level less the substrate's valence edge.", "work_of_separation_J_per_m2": "The energy to part the interface into two relaxed slabs, with the film still strained.", "shortest_distance_across_A": "The shortest distance between an atom of the substrate and one of the film.", "interface_dipole_eV": "How far joining raises the film's levels against the substrate's, from where a common vacuum level puts them.", "standard_errors": "Rough allowances for tied endings, a field in a slab, charge in r²SCAN's bands or a semimetal's gap on the k-mesh. They aren't statistical, and leave out the method's own error."}, "search": ["the learned potential PET-MAD, with D3's dispersion, relaxed 64 placings of 4 pairs of endings, and has a work of separation of 1.86 J/m² for this one", "La₂Si₂O₇ ends, before relaxing and in one cell of its face, in LaO₂, SiO at 0.9 Å, LaO₂ at 2.1 Å, O₂ at 2.4 Å", "HoTl ends, before relaxing and in one cell of its face, in Ho, Tl at 1.1 Å, Ho at 2.2 Å", "the potential has no spin, and was given Y in place of Ho"], "other_endings": ["in the same DFT with HoTl ending in Tl, Ho at 1.1 Å, Tl at 2.2 Å, which ranks 0.48 J/m² behind: electron barrier 2.15 eV, hole barrier 4.80 eV, dipole +1.52 eV and work of separation 1.51 J/m², with a bare work function of 4.19 eV for HoTl and Ho–O nearest across (its joined cell's furthest atom, of Tl, moved 1.11 Å)", "in the same DFT with La₂Si₂O₇ ending in LaO, O at 0.4 Å, SiO at 1.2 Å, LaO₂ at 2.4 Å and HoTl ending in Tl, Ho at 1.1 Å, Tl at 2.2 Å, which ranks 0.65 J/m² behind: electron barrier 2.40 eV, hole barrier 4.55 eV, dipole +2.23 eV and work of separation 1.46 J/m², with a bare ionisation energy of 6.51 eV for La₂Si₂O₇, a bare work function of 4.19 eV for HoTl and Ho–O nearest across (its joined cell's furthest atom, of Tl, moved 1.92 Å; less sure, for a rearranged joined cell)"], "bonding": "shortest distance across 2.27 Å (Ho–O, the film's atom first); contacts within 1.17 times their covalent radii and 0.7 Å of both atoms' shortest: Ho–O 12.6 per nm² at 2.27–2.56 Å, Tl–La 6.3 per nm² at 3.47–3.66 Å, Ho–La 2.1 per nm² at 3.75 Å", "structure": {"cell_A": [[5.424, 0.0, 0.0], [0.0, 8.746, 0.0], [0.0, 0.0, 48.0]], "symbols": "O O La Si O O La O O O Si Si O O O La O O Si La O O O O La Si O O La O O O Si Si O O O La O O Si La O O O O La Si O O La O O O Si Si O O O La O O Si La O O Tl Ho Tl Ho Tl Ho Tl Ho Tl Ho Tl Ho Tl Ho Tl Ho Tl Ho Tl Ho Tl Ho Tl Ho", "substrate_atoms": 66, "positions_from_the_learned_potential_A": [[0.54, 3.92, 8.03], [3.5, 3.25, 7.4], [1.68, 2.15, 7.94], [4.41, 4.22, 8.35], [4.05, 5.78, 8.38], [1.25, 6.98, 9.55], [4.32, 7.54, 9.64], [0.1, 1.23, 9.62], [4.15, 3.62, 9.89], [2.94, 1.24, 9.85], [4.28, 2.06, 10.32], [1.47, 6.64, 11.1], [2.85, 7.35, 11.6], [1.41, 5.08, 11.57], [0.22, 7.45, 11.82], [1.46, 0.93, 11.86], [4.53, 1.91, 11.9], [1.96, 2.87, 12.99], [1.58, 4.43, 13.06], [4.2, 7.08, 13.74], [2.81, 5.11, 13.87], [0.22, 4.67, 13.94], [2.73, 0.29, 14.03], [0.14, 0.74, 14.1], [4.17, 2.7, 14.23], [1.37, 0.06, 14.92], [0.98, 7.25, 14.98], [3.78, 6.43, 16.04], [1.49, 5.32, 16.1], [2.77, 3.1, 16.23], [1.54, 0.69, 16.41], [0.18, 3.02, 16.49], [1.55, 2.23, 16.91], [4.07, 6.52, 17.63], [0.01, 5.73, 18.05], [4.07, 8.06, 18.13], [2.84, 5.65, 18.31], [4.12, 3.43, 18.44], [1.83, 2.32, 18.5], [4.63, 1.5, 19.56], [4.24, 8.68, 19.63], [1.44, 6.04, 20.31], [0.05, 8.01, 20.44], [2.88, 8.45, 20.51], [5.39, 4.08, 20.6], [2.8, 3.64, 20.67], [1.41, 1.67, 20.8], [4.04, 4.27, 21.5], [3.68, 5.83, 21.63], [1.19, 6.96, 22.54], [4.14, 7.83, 22.61], [0.05, 1.26, 22.93], [4.22, 3.63, 23.0], [2.89, 1.3, 23.18], [4.24, 2.12, 23.59], [1.35, 6.69, 24.1], [2.67, 7.45, 24.69], [1.34, 5.1, 24.4], [0.08, 7.48, 24.79], [1.38, 0.88, 25.07], [4.53, 2.03, 25.21], [1.95, 2.96, 25.84], [1.42, 4.47, 25.89], [4.1, 6.98, 26.67], [2.61, 5.14, 26.79], [0.04, 4.76, 26.71], [1.69, 3.41, 40.6], [4.4, 4.8, 39.64], [4.4, 1.83, 38.71], [1.68, 3.26, 37.36], [4.4, 4.68, 36.28], [4.39, 1.7, 35.16], [1.68, 3.15, 34.07], [4.46, 4.59, 32.97], [4.2, 1.61, 31.91], [1.48, 2.52, 30.47], [4.07, 4.42, 29.89], [1.34, 5.57, 28.76], [4.4, 7.78, 40.6], [1.69, 0.43, 39.64], [1.68, 6.21, 38.71], [4.39, 7.63, 37.36], [1.68, 0.31, 36.28], [1.68, 6.07, 35.16], [4.39, 7.53, 34.07], [1.58, 0.09, 32.9], [1.74, 5.88, 31.86], [4.25, 7.71, 30.42], [1.54, 8.73, 28.39], [3.86, 3.15, 27.1]], "relaxed_positions_A": [[0.54, 3.92, 8.03], [3.5, 3.25, 7.4], [1.68, 2.15, 7.94], [4.41, 4.22, 8.35], [4.05, 5.78, 8.38], [1.25, 6.98, 9.55], [4.32, 7.54, 9.64], [0.1, 1.23, 9.62], [4.15, 3.62, 9.89], [2.94, 1.24, 9.85], [4.28, 2.06, 10.32], [1.47, 6.64, 11.1], [2.85, 7.35, 11.6], [1.41, 5.08, 11.57], [0.22, 7.45, 11.82], [1.46, 0.93, 11.86], [4.53, 1.91, 11.9], [1.96, 2.87, 12.99], [1.58, 4.43, 13.06], [4.2, 7.08, 13.74], [2.81, 5.11, 13.87], [0.22, 4.67, 13.94], [2.73, 0.29, 14.03], [0.14, 0.74, 14.1], [4.17, 2.7, 14.23], [1.37, 0.06, 14.92], [0.98, 7.25, 14.98], [3.78, 6.43, 16.04], [1.49, 5.32, 16.1], [2.77, 3.1, 16.23], [1.54, 0.69, 16.41], [0.18, 3.02, 16.49], [1.55, 2.23, 16.91], [4.07, 6.52, 17.63], [0.01, 5.73, 18.05], [4.07, 8.06, 18.13], [2.84, 5.65, 18.31], [4.12, 3.43, 18.44], [1.83, 2.32, 18.5], [4.63, 1.5, 19.56], [4.24, 8.68, 19.63], [1.44, 6.04, 20.31], [0.05, 8.01, 20.44], [2.88, 8.45, 20.51], [5.39, 4.08, 20.6], [2.8, 3.64, 20.67], [1.41, 1.67, 20.8], [4.04, 4.29, 21.5], [3.68, 5.85, 21.59], [1.14, 6.89, 22.53], [4.15, 7.84, 22.63], [0.05, 1.28, 22.88], [4.21, 3.66, 23.0], [2.9, 1.32, 23.19], [4.26, 2.14, 23.58], [1.34, 6.67, 24.1], [2.67, 7.44, 24.64], [1.38, 5.1, 24.45], [0.06, 7.46, 24.78], [1.37, 0.88, 25.11], [4.59, 2.09, 25.17], [2.03, 2.95, 25.82], [1.46, 4.44, 25.93], [4.09, 7.0, 26.72], [2.63, 5.1, 26.86], [0.07, 4.7, 26.72], [1.68, 3.35, 40.48], [4.39, 4.74, 39.52], [4.39, 1.78, 38.6], [1.67, 3.2, 37.25], [4.39, 4.63, 36.17], [4.38, 1.64, 35.04], [1.67, 3.1, 33.96], [4.43, 4.55, 32.93], [4.16, 1.6, 31.83], [1.44, 2.44, 30.37], [4.07, 4.32, 29.9], [1.34, 5.51, 28.79], [4.39, 7.73, 40.48], [1.68, 0.37, 39.52], [1.67, 6.15, 38.6], [4.38, 7.57, 37.25], [1.67, 0.25, 36.17], [1.67, 6.01, 35.04], [4.38, 7.47, 33.96], [1.56, 0.02, 32.8], [1.7, 5.84, 31.82], [4.23, 7.66, 30.42], [1.46, 8.64, 28.43], [3.91, 3.12, 27.1]], "largest_force_eV_per_A": 0.046}, "notes_on_the_results": {"warnings": ["The slab of La₂Si₂O₇ carries a field, by which its levels are put 0.54 eV lower at the interface than in its middle. The values are less sure for that.", "The joined cell has rearranged, moving an atom of Ho in HoTl by 2.1 Å, and another search could end elsewhere.", "The crystals have begun to react or mix, and the values include that. These atoms have lost at least half of their shortest bonds to their own crystal, and are bonded to the other: 1 Ho of HoTl (from Tl to O).", "In the joined cell, through much of the slab of HoTl, some distances between neighbours have changed by about 0.4 Å beyond any strain, so it may no longer have the structure that is named."]}, "run_times": ["structure search with the learned potential PET-MAD and D3 (90 atoms): 341 s on 16 vCPUs (AMD EPYC).", "r²SCAN+rVV10 potentials and edges of a bulk crystal in our DFT code (44 atoms): 11 s on 16 vCPUs (AMD EPYC).", "HSE06 band edges of a bulk crystal in our DFT code (44 atoms): 19 s on 60 vCPUs (AMD EPYC).", "r²SCAN+rVV10 relaxation of a slab in our DFT code, 7 runs (24 to 90 atoms): 51 to 198 s each on 16 vCPUs (AMD EPYC, Intel Xeon).", "r²SCAN+rVV10 single point of a slab in our DFT code, 7 runs (24 to 90 atoms): 21 to 331 s each on 16 vCPUs (AMD EPYC, Intel Xeon)."]}